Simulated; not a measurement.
{"formula": "Li2RhGe2", "space_group": "R-3m", "property": "Bader charges", "method": {"name": "r²SCAN, with Bader's analysis of the density", "program": "our DFT code", "known_error": "In our tests on over 100 crystals, our DFT code's and VASP's mean charges of an element differed by 0.01 e in the median, and by about 0.3 e at most, in perchlorates, where our DFT code's match a calculation with all the electrons."}, "notes": ["A Bader charge is not an oxidation state: in a salt it's usually smaller, and in an alloy it also counts how the atoms share the space.", "Our own script averages the atoms' charges, and gives any maximum of the density on a bond between two like atoms of a non-metal or metalloid to those atoms.", "Electrons between the atoms, as in an electride, count as an atom's unless the density has a maximum there."], "values": {"mean_charges_e": {"Li": 0.85, "Rh": -0.98, "Ge": -0.36}, "mean_basin_volumes_Å3": {"Li": 3.3, "Rh": 21.6, "Ge": 20.1}}, "structure": {"cell": {"a": 4.161, "c": 13.652}, "sites": [["Li", "6c", 0, 0, 0.1996], ["Rh", "3a", 0, 0, 0], ["Ge", "6c", 0, 0, 0.4011]], "relaxed_in": "r²SCAN", "starting_structure": "a guess, made by putting other elements into another crystal's structure, and relaxing or resizing it with learned potentials"}, "ground_state": {"method": "r²SCAN", "program": "our DFT code", "energy_above_hull_meV_per_atom": 0, "magnetic_order": "none"}, "run_times": {"this_property": ["Our DFT code, r²SCAN single point with Bader charges (5 atoms, 1,600 k-points): 14 s on 4 vCPUs (Intel Xeon)."]}}